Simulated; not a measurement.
{"formula": "Sc3IrGe3", "space_group": "Pnma", "property": "plasma frequency and Fermi velocity", "method": {"name": "r²SCAN", "program": "The DFT code and BoltzTraP2 26.3.1", "known_error": "In our tests on 28 metals, its plasma frequencies missed the measured ones by 13% in the median and were mostly too high, most of all in the magnets Fe and FeSn, at 1.7 and 2.6 times the measured."}, "notes": ["BoltzTraP2 interpolated the bands from 520 irreducible k-points. The sums over the Fermi surface are at 300 K, without spin–orbit coupling. The plasma frequency is Drude's, unscreened. All electrons are taken to have one mean free path λ, which isn't calculated. Correlations that make electrons heavier are left out."], "structure": {"cell": {"a": 11.85, "b": 4.094, "c": 10.397}, "sites": [["Sc", "4c", 0.0168, 0.25, 0.1226], ["Sc", "4c", 0.103, 0.25, 0.4195], ["Sc", "4c", 0.2981, 0.25, 0.1596], ["Ir", "4c", 0.1679, 0.25, 0.8885], ["Ge", "4c", 0.0477, 0.25, 0.6834], ["Ge", "4c", 0.3201, 0.25, 0.5147], ["Ge", "4c", 0.3402, 0.25, 0.755]], "relaxed_in": "r²SCAN", "starting_structure": "a guess, made by putting other elements into another crystal's structure, and relaxing or resizing it with learned potentials"}, "values": {"plasma_frequency_eV": 1.49, "rms_fermi_velocity_1e5_m_per_s": 1.75, "resistivity_times_mean_free_path_1e-16_ohm_m2": 46.0, "lowest_plasma_frequency_eV": 1.29, "highest_plasma_frequency_eV": 1.58, "resistivity_times_mean_free_path_along_best_axis_1e-16_ohm_m2": 39.6, "resistivity_times_mean_free_path_along_worst_axis_1e-16_ohm_m2": 56.8}, "ground_state": {"method": "r²SCAN", "program": "dft", "energy_above_hull_meV_per_atom": 20, "magnetic_order": "none"}, "notes_on_the_results": {"notes": ["The plasma frequency is 1.58 eV along b, 1.58 along c and 1.29 along a, with a root mean square of 1.49. On their own k-mesh, these sums have 0.50 states per eV and atom at the Fermi level.", "The resistivity times λ is 39.6 × 10⁻¹⁶ Ω m² along b, 44.7 along c and 56.8 along a, with a harmonic mean of 46.0."]}, "run_times": {"this_property": ["r²SCAN single point with band energies, 7 runs (28 atoms, 96 k-points): from 18 s (bands at 36 k-points) to 3.6 min (bands at 320 k-points) on 16 vCPUs, summing to 13 min.", "BoltzTraP2, band interpolation and Boltzmann transport, 4 runs (28 atoms): from 2 s (10 bands, 36 irreducible k-points) to 4 s (11 bands, 520 irreducible k-points) on 4 vCPUs (Intel Xeon), summing to 11 s.", "Together these used 3.5 vCPU-hours."]}}